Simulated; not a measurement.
{"material": "P2₁/c ZrO₂(110) on I4₁/amd NbBO₄(110)", "family": "junctions of semiconductors and insulators", "design": {"substrate": "NbBO4", "film": "ZrO2", "fit": 1}, "method": "One abrupt interface between two stoichiometric slabs in vacuum, at 0 K, with the film strained to the substrate. Indices are on the axes of each space group's standard setting. Each crystal was relaxed beforehand in r²SCAN+rVV10 in VASP. The learned potential PET-MAD ranked its faces and endings, and with D3 chose the arrangement, and but for magnetic metals and some other magnets set the film's thinning and inner displacements and each slab's far face, which DFT holds as they are. r²SCAN+rVV10 in our DFT code (PAW, 480 eV, dipole correction) relaxed up to 6 Å on each side of the interface, and the same atoms of each slab alone, for up to three pairs of endings. The values are those of the pair with the highest work of separation less the cost of its two cuts, which is the potential's less what the bare slabs gain in DFT. Band edges are those of the unstrained bulk crystals in HSE06, plus any spin–orbit shift from r²SCAN in VASP, lined up by the atoms' potentials in each slab's middle, and followed to the interface along any field there.", "check_against_measurements": {"summary": "The valence offsets were compared with published measurements on 103 pairs, whatever face was measured, and the conduction offsets on 40, many of them derived from measured gaps. They were 0.91 and 0.93 eV off (root mean square). Half of the valence offsets were within 0.38 eV, but 19 missed by over 1 eV, and the worst by 3.9 eV. Sorted afterwards, those with a face that is said to be made neutral by a partly filled plane, or with a warning of a field, did no better than predicting no change, and those with a gap of over 6 eV were about 1.2 eV off. The work and the dipole are unchecked. About a fifth of the library was added after this comparison: most of its magnets, ordered alloys and semimetals, every crystal of over 24 atoms, and those with Pr, Nd or a noble gas.", "properties": {"valence offset": {"bar": "missed, with a mean error in a change of 0.92 eV, against a bar of 0.35 and 1.76 for predicting no change", "least_change_taken_as_resolved": "0.95 eV"}, "conduction offset": {"bar": "missed, with a mean error in a change of 0.70 eV, against a bar of 0.35 and 1.42 for predicting no change", "least_change_taken_as_resolved": "0.95 eV"}}}, "warnings": ["Nothing tests how far the two crystals would react in time, or whether this interface could be grown. Other faces, endings or oxygen contents can give very different values."], "caution": "Some of these results are doubtful; see the notes after them.", "substrate": {"formula": "NbBO4", "space_group": "I4_1/amd", "lattice_lengths_A": [6.216, 6.216, 5.482], "face": "(110)", "cells_in_the_ending": 1, "outer_planes_before_relaxing": "O₂, NbB at 0.8 Å, O₂ at 1.6 Å, O₂ at 2.2 Å", "on_the_relaxed_bare_face": "each element's outermost atom lies at a depth of 0.0 Å for O, 1.3 Å for B and 1.4 Å for Nb", "hse06_gap_eV": 4.3, "r2scan_rvv10_gap_without_spin_orbit_coupling_eV": 3.18, "spin_orbit_coupling_included": true, "bare_ionisation_energy_eV": 9.62, "bare_electron_affinity_eV": 5.31}, "film": {"formula": "ZrO2", "space_group": "P2_1/c", "lattice_lengths_A": [5.141, 5.22, 5.318], "face": "(110)", "cells_in_the_ending": 1, "outer_planes_before_relaxing": "ZrO₃, Zr at 0.5 Å, O at 0.8 Å, O at 1.5 Å", "on_the_relaxed_bare_face": "each element's outermost atom lies at a depth of 0.0 Å for O and 0.4 Å for Zr", "note": "The lattice lengths are the unstrained crystal's, and the bare levels the strained film's.", "hse06_gap_eV": 5.2, "r2scan_rvv10_gap_without_spin_orbit_coupling_eV": 4.13, "spin_orbit_coupling_included": true, "bare_ionisation_energy_eV": 6.93, "bare_electron_affinity_eV": 1.73}, "fit": "2 cells of ZrO₂(110) on 3 of NbBO₄(110), with [001] along [1-1-1], in 72.3 Å² and 264 atoms; the film is strained by −2.6% and −4.2% in the plane and +2.6% along its normal", "values": {"valence_offset_eV": 1.79, "conduction_offset_eV": 2.69, "work_of_separation_J_per_m2": 1.18, "shortest_distance_across_A": 1.77, "interface_dipole_eV": -0.89, "alignment": "staggered (type II), with the lower conduction edge in NbBO₄ and the higher valence edge in ZrO₂"}, "standard_errors": {}, "definitions": {"valence_offset_eV": "The film's valence edge less the substrate's.", "conduction_offset_eV": "The film's conduction edge less the substrate's.", "work_of_separation_J_per_m2": "The energy to part the interface into two relaxed slabs, with the film still strained.", "shortest_distance_across_A": "The shortest distance between an atom of the substrate and one of the film.", "interface_dipole_eV": "How far joining raises the film's levels against the substrate's, from where a common vacuum level puts them."}, "search": ["the learned potential PET-MAD, with D3's dispersion, relaxed 32 placings, and has a work of separation of 1.21 J/m² for this one", "NbBO₄ ends, before relaxing and in one cell of its face, in O₂, NbB at 0.8 Å, O₂ at 1.6 Å, O₂ at 2.2 Å", "ZrO₂ ends, before relaxing and in one cell of its face, in ZrO₃, Zr at 0.5 Å, O at 0.8 Å, O at 1.5 Å"], "other_endings": [], "bonding": "shortest distance across 1.77 Å (O–Nb, the film's atom first); contacts within 1.17 times their covalent radii and 0.7 Å of both atoms' shortest: O–Nb 1.4 per nm² at 1.77 Å, Zr–O 6.9 per nm² at 2.10–2.65 Å", "structure": {"cell_A": [[5.18, 0.0, 0.0], [-1.658, 13.955, 0.0], [0.0, 0.0, 50.4]], "symbols": "O O Nb B O O O O Nb B O O O O Nb B O O O O Nb B O O O O Nb B O O O O Nb B O O O O Nb B O O O O Nb B O O O O Nb B O O O O Nb B O O O O Nb B O O O O Nb B O O O O Nb B O O O O Nb B O O O O Nb B O O O O Nb B O O O O Nb B O O O O Nb B O O O O Nb B O O O O Nb B O O O O Nb B O O O O Nb B O O O O Nb B O O O O Nb B O O O O O Zr Zr O O Zr Zr O O O O O O Zr Zr O O Zr Zr O O O O O O Zr Zr O O Zr Zr O O O O O O Zr Zr O O Zr Zr O O O O O O Zr Zr O O Zr Zr O O O O O O Zr Zr O O Zr Zr O O O O O O Zr Zr O O Zr Zr O O O O O O Zr Zr O O Zr Zr O O O O O O Zr Zr O O Zr Zr O O O O O O Zr Zr O O Zr Zr O O O", "substrate_atoms": 144, "positions_from_the_learned_potential_A": [[3.9, 1.04, 7.09], [4.2, 3.6, 7.08], [0.31, 4.65, 8.06], [4.04, 2.32, 7.84], [2.8, 2.06, 8.7], [0.09, 2.6, 8.71], [1.19, 0.37, 9.42], [1.71, 4.28, 9.42], [1.45, 2.33, 10.17], [2.9, 4.65, 10.21], [5.03, 1.22, 10.98], [3.06, 3.43, 10.98], [0.47, 3.43, 11.59], [2.43, 1.23, 11.59], [4.04, 2.33, 12.38], [0.31, 4.65, 12.38], [4.32, 4.25, 13.16], [3.76, 0.4, 13.16], [2.62, 2.72, 13.79], [0.28, 1.93, 13.79], [2.9, 4.65, 14.57], [1.45, 2.33, 14.57], [1.29, 3.55, 15.36], [1.61, 1.1, 15.36], [4.2, 1.1, 15.99], [3.88, 3.55, 15.99], [0.31, 4.65, 16.77], [4.04, 2.33, 16.77], [2.87, 1.93, 17.56], [0.03, 2.72, 17.56], [1.17, 0.4, 18.18], [1.73, 4.25, 18.18], [1.45, 2.33, 18.97], [2.9, 4.65, 18.97], [-0.14, 1.22, 19.76], [3.06, 3.41, 19.75], [0.48, 3.43, 20.37], [2.45, 1.21, 20.38], [4.06, 2.28, 21.16], [0.25, 4.65, 21.14], [4.23, 4.22, 21.84], [3.85, 0.36, 21.91], [2.7, 2.57, 22.65], [0.3, 2.05, 22.72], [0.03, 0.15, 23.42], [1.56, 2.28, 23.59], [1.68, 3.53, 24.39], [1.54, 1.04, 24.34], [1.62, 5.7, 7.09], [1.92, 8.26, 7.08], [3.21, 9.3, 8.06], [1.76, 6.98, 7.84], [0.52, 6.71, 8.7], [2.99, 7.25, 8.71], [4.09, 5.02, 9.42], [-0.57, 8.94, 9.42], [4.35, 6.98, 10.17], [0.62, 9.3, 10.21], [2.75, 5.87, 10.98], [0.78, 8.08, 10.98], [3.37, 8.08, 11.59], [0.15, 5.88, 11.59], [1.76, 6.98, 12.38], [3.21, 9.3, 12.38], [2.04, 8.91, 13.16], [1.48, 5.05, 13.16], [0.34, 7.38, 13.79], [3.18, 6.58, 13.79], [0.62, 9.3, 14.57], [4.35, 6.98, 14.57], [4.19, 8.21, 15.36], [-0.67, 5.75, 15.36], [1.92, 5.75, 15.99], [1.6, 8.21, 15.99], [3.21, 9.3, 16.77], [1.76, 6.98, 16.77], [0.59, 6.58, 17.56], [2.94, 7.38, 17.56], [4.07, 5.05, 18.18], [-0.55, 8.91, 18.18], [-0.83, 6.98, 18.97], [0.62, 9.3, 18.97], [2.73, 5.88, 19.76], [0.77, 8.08, 19.75], [3.36, 8.11, 20.39], [0.11, 5.91, 20.41], [1.78, 6.95, 21.13], [3.13, 9.29, 21.23], [1.95, 8.82, 21.98], [1.33, 5.07, 22.01], [-0.06, 7.53, 23.43], [3.08, 6.54, 22.5], [2.86, 4.57, 23.2], [3.82, 6.89, 23.81], [2.92, 7.53, 24.62], [4.09, 5.44, 24.2], [-0.66, 10.35, 7.09], [-0.36, 12.91, 7.08], [2.59, 0.0, 8.06], [-0.52, 11.63, 7.84], [3.43, 11.36, 8.7], [0.71, 11.9, 8.71], [1.81, 9.68, 9.42], [2.33, 13.59, 9.42], [2.07, 11.63, 10.17], [5.18, 0.0, 10.21], [0.47, 10.52, 10.98], [-1.5, 12.73, 10.98], [1.09, 12.73, 11.59], [3.06, 10.53, 11.59], [-0.52, 11.63, 12.38], [0.93, 13.96, 12.38], [-0.24, 13.56, 13.16], [-0.79, 9.7, 13.16], [3.25, 12.03, 13.79], [0.9, 11.23, 13.79], [-1.66, 13.96, 14.57], [2.07, 11.63, 14.57], [1.91, 12.86, 15.36], [2.23, 10.4, 15.36], [-0.36, 10.4, 15.99], [-0.68, 12.86, 15.99], [0.93, 13.96, 16.77], [-0.52, 11.63, 16.77], [3.49, 11.23, 17.56], [0.66, 12.03, 17.56], [1.8, 9.7, 18.18], [2.35, 13.56, 18.18], [2.07, 11.63, 18.97], [-1.66, 13.96, 18.97], [0.44, 10.53, 19.77], [-1.5, 12.73, 19.77], [1.1, 12.72, 20.35], [3.0, 10.56, 20.48], [-0.52, 11.65, 21.18], [0.96, 13.93, 21.16], [-0.18, 13.53, 21.95], [-0.89, 9.74, 22.07], [3.24, 12.09, 22.9], [0.95, 11.27, 22.55], [0.47, 9.35, 23.49], [2.15, 11.31, 23.27], [4.01, 0.31, 24.68], [2.11, 10.4, 24.27], [4.11, 3.57, 43.32], [1.61, 3.52, 43.3], [4.0, 6.84, 42.99], [2.84, 1.89, 42.97], [2.79, 5.22, 42.82], [0.65, 13.83, 43.15], [1.34, 1.73, 41.62], [0.2, 3.4, 41.65], [-0.73, 13.73, 41.45], [3.83, 2.02, 41.28], [1.42, 5.1, 41.2], [3.96, 5.01, 41.11], [4.98, 0.12, 39.64], [2.36, 0.25, 39.61], [0.2, 2.98, 39.51], [2.73, 5.52, 39.39], [3.67, 1.83, 39.19], [2.77, 3.58, 38.85], [0.92, 5.21, 38.28], [0.96, 0.01, 37.81], [1.01, 3.32, 37.61], [3.49, 5.93, 37.49], [2.27, 1.59, 37.4], [4.82, 1.69, 37.38], [-0.24, 3.75, 35.92], [2.31, 3.85, 35.9], [-0.57, 13.46, 35.81], [3.56, 2.12, 35.69], [3.61, 5.43, 35.5], [3.66, 0.23, 35.03], [1.73, 1.82, 34.55], [0.95, 3.6, 34.08], [0.18, 13.89, 33.88], [4.31, 2.54, 33.76], [2.26, 5.18, 33.67], [-0.37, 5.28, 33.65], [0.57, 0.36, 32.19], [3.12, 0.46, 32.17], [1.07, 3.09, 32.08], [3.55, 5.71, 31.96], [4.43, 2.04, 31.76], [3.64, 3.82, 31.29], [1.68, 5.4, 30.9], [1.73, 0.23, 30.31], [1.82, 3.53, 30.15], [4.23, 6.22, 30.01], [3.04, 1.78, 29.97], [0.42, 1.91, 29.9], [0.55, 4.06, 28.55], [3.09, 4.04, 28.51], [0.22, 13.62, 28.33], [4.32, 2.39, 28.16], [4.44, 5.67, 27.95], [4.4, 0.46, 27.53], [2.43, 2.04, 27.0], [1.59, 3.86, 26.69], [2.65, 0.14, 26.36], [-0.2, 2.98, 26.4], [3.0, 5.38, 26.46], [0.51, 5.68, 26.25], [3.28, 10.55, 43.32], [0.78, 10.5, 43.3], [3.17, 13.82, 42.99], [2.01, 8.87, 42.97], [1.96, 12.2, 42.82], [1.48, 6.85, 43.15], [0.51, 8.71, 41.62], [-0.63, 10.38, 41.65], [0.1, 6.75, 41.45], [3.0, 8.99, 41.28], [0.59, 12.08, 41.2], [3.13, 11.99, 41.11], [4.15, 7.1, 39.64], [1.53, 7.23, 39.61], [-0.63, 9.96, 39.51], [1.9, 12.5, 39.39], [2.84, 8.8, 39.19], [1.94, 10.56, 38.85], [0.09, 12.18, 38.28], [0.13, 6.99, 37.81], [0.19, 10.3, 37.61], [2.66, 12.91, 37.49], [1.44, 8.57, 37.4], [3.99, 8.67, 37.38], [-1.07, 10.72, 35.92], [1.48, 10.83, 35.9], [0.25, 6.48, 35.81], [2.73, 9.1, 35.69], [2.78, 12.4, 35.5], [2.83, 7.21, 35.03], [0.91, 8.8, 34.55], [0.12, 10.58, 34.08], [1.0, 6.91, 33.88], [3.48, 9.52, 33.76], [1.43, 12.16, 33.67], [-1.2, 12.26, 33.65], [-0.25, 7.33, 32.19], [2.3, 7.44, 32.17], [0.24, 10.07, 32.08], [2.72, 12.68, 31.96], [3.6, 9.01, 31.76], [2.82, 10.8, 31.29], [0.84, 12.38, 30.87], [0.91, 7.16, 30.34], [0.95, 10.55, 30.14], [3.44, 13.1, 30.0], [2.2, 8.81, 29.99], [-0.42, 8.95, 29.94], [-0.39, 10.77, 28.13], [2.19, 11.05, 28.49], [1.12, 6.82, 28.4], [3.36, 9.27, 28.36], [3.57, 12.65, 27.92], [3.77, 7.57, 27.48], [1.83, 9.11, 26.86], [0.94, 10.89, 26.51], [1.95, 7.08, 26.39], [-0.26, 9.8, 25.05], [2.22, 12.33, 26.32], [-0.34, 12.57, 26.06]], "relaxed_positions_A": [[3.9, 1.04, 7.09], [4.2, 3.6, 7.08], [0.31, 4.65, 8.06], [4.04, 2.32, 7.84], [2.8, 2.06, 8.7], [0.09, 2.6, 8.71], [1.19, 0.37, 9.42], [1.71, 4.28, 9.42], [1.45, 2.33, 10.17], [2.9, 4.65, 10.21], [5.03, 1.22, 10.98], [3.06, 3.43, 10.98], [0.47, 3.43, 11.59], [2.43, 1.23, 11.59], [4.04, 2.33, 12.38], [0.31, 4.65, 12.38], [4.32, 4.25, 13.16], [3.76, 0.4, 13.16], [2.62, 2.72, 13.79], [0.28, 1.93, 13.79], [2.9, 4.65, 14.57], [1.45, 2.33, 14.57], [1.29, 3.55, 15.36], [1.61, 1.1, 15.36], [4.2, 1.1, 15.99], [3.88, 3.55, 15.99], [0.31, 4.65, 16.77], [4.04, 2.33, 16.77], [2.87, 1.93, 17.56], [0.03, 2.72, 17.56], [1.17, 0.4, 18.18], [1.73, 4.25, 18.18], [1.45, 2.33, 18.97], [2.9, 4.65, 18.97], [-0.14, 1.23, 19.75], [3.06, 3.41, 19.74], [0.48, 3.43, 20.38], [2.45, 1.21, 20.39], [4.06, 2.28, 21.18], [0.25, 4.65, 21.15], [4.23, 4.22, 21.85], [3.85, 0.37, 21.91], [2.7, 2.59, 22.65], [0.29, 2.04, 22.72], [0.05, 0.13, 23.45], [1.54, 2.29, 23.57], [1.65, 3.54, 24.37], [1.54, 1.06, 24.33], [1.62, 5.7, 7.09], [1.92, 8.26, 7.08], [3.21, 9.3, 8.06], [1.76, 6.98, 7.84], [0.52, 6.71, 8.7], [2.99, 7.25, 8.71], [4.09, 5.02, 9.42], [-0.57, 8.94, 9.42], [4.35, 6.98, 10.17], [0.62, 9.3, 10.21], [2.75, 5.87, 10.98], [0.78, 8.08, 10.98], [3.37, 8.08, 11.59], [0.15, 5.88, 11.59], [1.76, 6.98, 12.38], [3.21, 9.3, 12.38], [2.04, 8.91, 13.16], [1.48, 5.05, 13.16], [0.34, 7.38, 13.79], [3.18, 6.58, 13.79], [0.62, 9.3, 14.57], [4.35, 6.98, 14.57], [4.19, 8.21, 15.36], [-0.67, 5.75, 15.36], [1.92, 5.75, 15.99], [1.6, 8.21, 15.99], [3.21, 9.3, 16.77], [1.76, 6.98, 16.77], [0.59, 6.58, 17.56], [2.94, 7.38, 17.56], [4.07, 5.05, 18.18], [-0.55, 8.91, 18.18], [-0.83, 6.98, 18.97], [0.62, 9.3, 18.97], [2.73, 5.89, 19.75], [0.77, 8.08, 19.75], [3.37, 8.1, 20.37], [0.11, 5.91, 20.41], [1.78, 6.96, 21.15], [3.15, 9.28, 21.21], [1.97, 8.81, 21.95], [1.33, 5.08, 22.01], [-0.04, 7.52, 23.4], [3.08, 6.54, 22.49], [2.86, 4.57, 23.22], [3.83, 6.9, 23.8], [2.92, 7.55, 24.6], [4.1, 5.45, 24.18], [-0.66, 10.35, 7.09], [-0.36, 12.91, 7.08], [2.59, 0.0, 8.06], [-0.52, 11.63, 7.84], [3.43, 11.36, 8.7], [0.71, 11.9, 8.71], [1.81, 9.68, 9.42], [2.33, 13.59, 9.42], [2.07, 11.63, 10.17], [5.18, 0.0, 10.21], [0.47, 10.52, 10.98], [-1.5, 12.73, 10.98], [1.09, 12.73, 11.59], [3.06, 10.53, 11.59], [-0.52, 11.63, 12.38], [0.93, 13.96, 12.38], [-0.24, 13.56, 13.16], [-0.79, 9.7, 13.16], [3.25, 12.03, 13.79], [0.9, 11.23, 13.79], [-1.66, 13.96, 14.57], [2.07, 11.63, 14.57], [1.91, 12.86, 15.36], [2.23, 10.4, 15.36], [-0.36, 10.4, 15.99], [-0.68, 12.86, 15.99], [0.93, 13.96, 16.77], [-0.52, 11.63, 16.77], [3.49, 11.23, 17.56], [0.66, 12.03, 17.56], [1.8, 9.7, 18.18], [2.35, 13.56, 18.18], [2.07, 11.63, 18.97], [-1.66, 13.96, 18.97], [0.44, 10.53, 19.77], [-1.5, 12.73, 19.77], [1.1, 12.72, 20.35], [3.01, 10.56, 20.47], [-0.51, 11.65, 21.19], [0.98, 13.93, 21.17], [-0.17, 13.52, 21.95], [-0.88, 9.73, 22.04], [3.25, 12.08, 22.87], [0.95, 11.27, 22.55], [0.5, 9.34, 23.49], [2.17, 11.3, 23.25], [3.99, 0.3, 24.66], [2.14, 10.38, 24.23], [4.07, 3.58, 43.3], [1.57, 3.53, 43.28], [3.96, 6.85, 42.96], [2.8, 1.9, 42.94], [2.75, 5.23, 42.8], [0.62, 13.84, 43.13], [1.3, 1.74, 41.59], [0.16, 3.41, 41.63], [-0.77, 13.74, 41.43], [3.79, 2.02, 41.26], [1.39, 5.11, 41.18], [3.93, 5.02, 41.09], [4.94, 0.13, 39.61], [2.32, 0.26, 39.59], [0.16, 2.99, 39.49], [2.69, 5.53, 39.37], [3.63, 1.84, 39.16], [2.73, 3.59, 38.83], [0.88, 5.22, 38.26], [0.92, 0.02, 37.79], [0.98, 3.33, 37.59], [3.45, 5.94, 37.47], [2.23, 1.6, 37.38], [4.78, 1.7, 37.36], [-0.28, 3.75, 35.9], [2.27, 3.86, 35.88], [-0.61, 13.47, 35.79], [3.52, 2.13, 35.67], [3.58, 5.43, 35.47], [3.62, 0.24, 35.0], [1.7, 1.83, 34.52], [0.91, 3.61, 34.05], [0.14, 13.89, 33.86], [4.27, 2.55, 33.74], [2.22, 5.19, 33.65], [-0.41, 5.29, 33.63], [0.54, 0.36, 32.17], [3.09, 0.47, 32.15], [1.04, 3.1, 32.06], [3.51, 5.71, 31.94], [4.4, 2.04, 31.74], [3.61, 3.83, 31.27], [1.65, 5.41, 30.86], [1.7, 0.23, 30.29], [1.79, 3.53, 30.13], [4.2, 6.23, 29.98], [3.01, 1.78, 29.93], [0.4, 1.91, 29.86], [0.51, 4.07, 28.52], [3.05, 4.06, 28.49], [0.19, 13.61, 28.29], [4.29, 2.4, 28.16], [4.4, 5.68, 27.93], [4.38, 0.47, 27.5], [2.41, 2.05, 26.97], [1.56, 3.86, 26.68], [2.62, 0.15, 26.35], [-0.21, 2.96, 26.38], [2.97, 5.38, 26.41], [0.47, 5.68, 26.22], [3.24, 10.56, 43.3], [0.74, 10.5, 43.28], [3.13, 13.83, 42.96], [1.98, 8.88, 42.94], [1.92, 12.21, 42.8], [1.44, 6.86, 43.13], [0.47, 8.72, 41.59], [-0.67, 10.39, 41.63], [0.06, 6.76, 41.43], [2.96, 9.0, 41.26], [0.56, 12.09, 41.18], [3.1, 11.99, 41.09], [4.11, 7.11, 39.61], [1.49, 7.23, 39.59], [-0.67, 9.96, 39.49], [1.86, 12.51, 39.37], [2.8, 8.81, 39.16], [1.9, 10.57, 38.83], [0.05, 12.19, 38.26], [0.09, 7.0, 37.79], [0.15, 10.31, 37.59], [2.62, 12.92, 37.47], [1.4, 8.58, 37.38], [3.95, 8.68, 37.36], [-1.11, 10.73, 35.9], [1.44, 10.83, 35.88], [0.22, 6.49, 35.79], [2.69, 9.1, 35.67], [2.75, 12.41, 35.47], [2.79, 7.22, 35.0], [0.87, 8.8, 34.52], [0.08, 10.59, 34.05], [0.97, 6.92, 33.86], [3.44, 9.53, 33.74], [1.39, 12.16, 33.65], [-1.24, 12.27, 33.63], [-0.29, 7.34, 32.17], [2.26, 7.44, 32.15], [0.21, 10.08, 32.06], [2.68, 12.69, 31.94], [3.57, 9.02, 31.74], [2.78, 10.8, 31.27], [0.81, 12.39, 30.83], [0.87, 7.16, 30.32], [0.91, 10.55, 30.14], [3.41, 13.1, 29.96], [2.16, 8.81, 29.96], [-0.45, 8.95, 29.9], [-0.44, 10.79, 28.11], [2.14, 11.05, 28.47], [1.09, 6.83, 28.36], [3.32, 9.27, 28.35], [3.53, 12.66, 27.92], [3.73, 7.58, 27.44], [1.79, 9.12, 26.81], [0.9, 10.9, 26.52], [1.91, 7.08, 26.38], [-0.29, 9.81, 25.0], [2.19, 12.33, 26.3], [-0.38, 12.59, 25.99]], "largest_force_eV_per_A": 0.051}, "notes_on_the_results": {"warnings": ["In the slab of ZrO₂, the elements' potentials have shifted from the bulk's by amounts that differ by 0.37 eV, and their mean places its edges.", "The joined cell has rearranged, moving an atom of O in NbBO₄ by 1.5 Å and an atom of O in ZrO₂ by 1.4 Å, and another search could end elsewhere.", "The crystals have begun to react or mix, and the values include that. These atoms have lost at least half of their shortest bonds to their own crystal, and are bonded to the other: 1 O of NbBO₄ (from B to Zr) and 1 O of ZrO₂ (from Zr to Nb).", "Alone, the slab of NbBO₄ has rearranged, moving an atom of O by 1.4 Å. Its bare levels are that slab's, and the work is measured against it."]}, "run_times": ["structure search with the learned potential PET-MAD and D3 (264 atoms): 925 s on 16 vCPUs (AMD EPYC).", "r²SCAN+rVV10 potentials and edges of a bulk crystal in our DFT code, 2 runs (12 atoms): 6 s each on 16 vCPUs (AMD EPYC).", "HSE06 band edges of a bulk crystal in our DFT code, 2 runs (12 atoms): 7 to 11 s each on 16 vCPUs (AMD EPYC).", "r²SCAN+rVV10 relaxation of a slab in our DFT code, 3 runs (120 to 264 atoms): 83 to 790 s each on 16 vCPUs (AMD EPYC).", "r²SCAN+rVV10 single point of a slab in our DFT code, 3 runs (120 to 264 atoms): 42 to 220 s each on 16 vCPUs (AMD EPYC)."]}